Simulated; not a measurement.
{"formula": "IrPdSn2", "space_group": "Pmc2_1", "property": "Bader charges", "method": {"name": "r²SCAN, with Bader's analysis of the density", "program": "our DFT code", "known_error": "In our tests on over 100 crystals, our DFT code's and VASP's mean charges of an element differed by 0.01 e in the median, and by about 0.3 e at most, in perchlorates, where our DFT code's match a calculation with all the electrons."}, "notes": ["Sites are numbered by element in the order of the structure's list, and are given only where an element's atoms differ by 0.05 e or more.", "A Bader charge is not an oxidation state: in a salt it's usually smaller, and in an alloy it also counts how the atoms share the space.", "Our own script averages the atoms' charges, and gives any maximum of the density on a bond between two like atoms of a non-metal or metalloid to those atoms.", "Electrons between the atoms, as in an electride, count as an atom's unless the density has a maximum there.", "The values leave out spin–orbit coupling."], "structure": {"cell": {"a": 4.005, "b": 6.708, "c": 5.771}, "sites": [["Ir", "2a", 0, 0.0314, 0], ["Pd", "2b", 0.5, 0.4595, 0.0122], ["Sn", "2a", 0, 0.3327, 0.3002], ["Sn", "2b", 0.5, 0.1554, 0.7147]], "relaxed_in": "r²SCAN", "starting_structure": "a guess, made by putting other elements into another crystal's structure, and relaxing or resizing it with learned potentials"}, "values": {"mean_charges_e": {"Ir": -0.94, "Pd": -0.58, "Sn": 0.76}, "charges_of_unlike_sites_e": {"Sn1": 0.71, "Sn2": 0.81}, "mean_basin_volumes_Å3": {"Ir": 21.6, "Pd": 19.4, "Sn": 18.3}}, "ground_state": {"method": "r²SCAN", "program": "our DFT code", "energy_above_hull_meV_per_atom": 0, "magnetic_order": "none"}, "run_times": {"this_property": ["Our DFT code, r²SCAN single point with Bader charges (8 atoms, 540 k-points): 45 s on 4 vCPUs (AMD EPYC)."]}}